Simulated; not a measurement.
{"formula": "SrLaPd2Sb2", "space_group": "P-3m1", "property": "orbital make-up of the electronic states", "method": {"name": "r²SCAN+rVV10, with Löwdin's projections of the states", "program": "our DFT code", "known_error": "In our tests on 61 crystals, our DFT code and VASP agreed within 0.05 eV on a centre and 1 point on a share nine times in ten, but another choice of orbitals often changes a share by 10 to 60% of itself, and typically moves a centre by 0.1 eV, or by 0.3 for an early metal's d and 0.7 for a metal's p."}, "notes": ["Our DFT code projects the states on free atoms' orbitals, made orthogonal by Löwdin's method, and our own script averages over energy, so counts and shares are approximate.", "A shell's centre is the mean energy of the middle 80% of its filled states, over all its element's atoms, and its marks are the means around their 10% and 90% points. Its count includes its share of the bonds, so a formally empty shell has one too.", "Energies are from the Fermi level, and states are counted down to −12 eV, or −17 for La 5d, Sb 5s and Sb 5p. A shell may have gaps between its marks, so its centre is a mean and needn't be a level. Weight in a distant band can pull a mark far out, and the centre too.", "Densities of states are of both spins, and are converged to about 5%, except beside narrow peaks and in dips. Those at the Fermi level are averaged over about 0.1 eV, so beside a steep edge they take in its tail.", "The rest of the states lies in shells that aren't named, such as most elements' outer s, or in no orbital, as between the atoms. Most metals' empty p shells aren't projected on, so their neighbours' counts and shares take in part of that weight.", "The empty d shell of Sr is projected on for the shares, and not for the counts.", "The d shells of Sr and La are wide enough to take in part of the neighbours' states, so their weight in the filled states and at the Fermi level can be too high.", "The f shell of La is empty in the free atom, so its count is mixed in from other states, and its weight in the filled states and at the Fermi level depends much on the projection.", "These states are calculated without spin–orbit coupling, which would split Sb 5p."], "values": {"filled_shells": {"La 5d": {"electrons_per_atom": 2.0, "centre_eV": -2.27, "lower_mark_eV": null, "upper_mark_eV": -0.4}, "La 4f": {"electrons_per_atom": 0.2, "centre_eV": -1.46, "lower_mark_eV": -4.2, "upper_mark_eV": -0.3}, "Pd 4d": {"electrons_per_atom": 9.4, "centre_eV": -2.75, "lower_mark_eV": -4.0, "upper_mark_eV": -1.3}, "Sb 5s": {"electrons_per_atom": 1.6, "centre_eV": -9.35, "lower_mark_eV": -9.7, "upper_mark_eV": -5.9}, "Sb 5p": {"electrons_per_atom": 4.0, "centre_eV": -2.35, "lower_mark_eV": -4.3, "upper_mark_eV": -0.4}}, "states_at_the_fermi_level_per_eV_per_atom": 0.26, "mean_states_per_eV_per_atom_in_ranges_from_the_fermi_level": {"−1.5 to 0 eV": 0.76, "−0.3 to 0 eV": 0.37, "0 to 0.3 eV": 0.24, "0 to 1.5 eV": 0.28}, "shares_at_the_fermi_level_percent": {"Sb 5p": 40, "Pd 4d": 25, "La 5d": 16, "Sr 4d": 8, "La 4f": 3, "Sb 5s": 1, "the rest": 6}, "states_at_the_fermi_level_per_eV_per_atom_of_its_element": {"Sr 4d": 0.13, "La 5d": 0.25, "La 4f": 0.045, "Pd 4d": 0.19, "Sb 5s": 0.011, "Sb 5p": 0.31}}, "structure": {"cell": {"a": 4.56, "c": 8.695}, "sites": [["Sr", "1a", 0, 0, 0], ["La", "1b", 0, 0, 0.5], ["Pd", "2d", "1/3", "2/3", 0.2598], ["Sb", "2d", "1/3", "2/3", 0.7424]], "relaxed_in": "r²SCAN+rVV10", "starting_structure": "a guess, made by putting other elements into another crystal's structure, and relaxing or resizing it with learned potentials"}, "ground_state": {"method": "r²SCAN+rVV10", "program": "our DFT code", "energy_above_hull_meV_per_atom": 0, "magnetic_order": "none"}, "notes_on_the_results": {"notes": ["Part of La 5d lies far down, among the s bands, which pull its lower mark down to −7.0 eV, so that isn't given as a value.", "Within 1.5 eV of the Fermi level the density of states, per eV and atom and averaged over about 0.1 eV, is highest (1.43) at −0.45 eV. It stays above half of that from −0.88 to −0.28 eV. Within 1.5 eV of the Fermi level it is lowest (0.12) at +0.60 eV."]}, "run_times": {"this_property": ["Our DFT code, r²SCAN+rVV10 single point with density of states, 2 runs (6 atoms, 324 k-points, 2,312-point k-mesh for the density of states): 15 to 17 s each on 16 vCPUs (AMD EPYC).", "Of these, the runs added for the analysis of the shells (methods run: r²SCAN+rVV10) used 4.5 vCPU-minutes.", "Of these, the runs added for the analysis of the Fermi level (methods run: r²SCAN+rVV10) used 4.0 vCPU-minutes.", "A calculation may also rest on runs that weren't added for it."]}}